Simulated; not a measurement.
{"series": "The ideal strength of D0₂₂ crystals in biaxial tension in (1 1 0)", "what_changes": "the crystal", "about": "These values are gathered from the members' own records, and the series may have further members that aren't given here. A pair of members is compared in the methods that have both. The methods disagree on it if two put it in opposite orders, each by more than any stated margin, and it's otherwise too close to tell if one is within that margin. Signs are counted likewise. A percentage is null where the mean size is within the margin. Agreement between methods doesn't show that they're right.", "quantities": [{"quantity": "the peak stress, in GPa", "methods_and_checks": ["The ideal strength is the first peak of the true stress against the engineering strain, along a path that keeps the cell's periodicity and the symmetry that the load leaves. It is an upper bound for a crystal with no defects, and real ones usually fail far below it. Each functional followed its own path in VASP 6.6.1 (a patched build). Values of this sort haven't been checked against measurements."], "members": [{"member": "D0₂₂ NbAl3", "note": "In r²SCAN the path becomes unstable at about 13.5% strain and 23.9 GPa, which is 95% of its highest stress, by a soft phonon at q = (0.5, -0.5, 0). Beyond that the crystal would leave this path. It may fail there, or turn into a less symmetric form that carries more, which wasn't followed.", "r2SCAN": 25.1, "PBEsol": 24.5, "RPBE": 21.9}, {"member": "D0₂₂ TaAl3", "note": "In r²SCAN the path becomes unstable at about 13.4% strain and 24.7 GPa, which is 95% of its highest stress, by a soft phonon at q = (0.5, -0.5, 0). Beyond that the crystal would leave this path. It may fail there, or turn into a less symmetric form that carries more, which wasn't followed.", "r2SCAN": 26.0, "PBEsol": 25.1, "RPBE": 22.5}], "agreement": {"margin": 0.2, "all methods": {"on_each_member's_sign": {"agree": 2, "disagree": 0}, "on_each_pair's_order": {"agree": 1, "disagree": 0}}, "PBEsol against r2SCAN": {"on_each_member's_sign": {"agree": 2, "disagree": 0}, "on_each_pair's_order": {"agree": 1, "disagree": 0}, "mean_difference": -0.75, "mean_absolute_difference_as_percent_of_the_mean_size": 2.9, "mean_absolute_difference_in_changes_between_members_as_percent_of_their_mean_size": 33.3}, "RPBE against r2SCAN": {"on_each_member's_sign": {"agree": 2, "disagree": 0}, "on_each_pair's_order": {"agree": 1, "disagree": 0}, "mean_difference": -3.35, "mean_absolute_difference_as_percent_of_the_mean_size": 13.1, "mean_absolute_difference_in_changes_between_members_as_percent_of_their_mean_size": 33.3}}}, {"quantity": "the strain at the peak, in per cent", "methods_and_checks": ["The ideal strength is the first peak of the true stress against the engineering strain, along a path that keeps the cell's periodicity and the symmetry that the load leaves. It is an upper bound for a crystal with no defects, and real ones usually fail far below it. Each functional followed its own path in VASP 6.6.1 (a patched build). Values of this sort haven't been checked against measurements."], "members": [{"member": "D0₂₂ NbAl3", "note": "In r²SCAN the path becomes unstable at about 13.5% strain and 23.9 GPa, which is 95% of its highest stress, by a soft phonon at q = (0.5, -0.5, 0). Beyond that the crystal would leave this path. It may fail there, or turn into a less symmetric form that carries more, which wasn't followed.", "r2SCAN": 18.0, "PBEsol": 18.0, "RPBE": 18.0}, {"member": "D0₂₂ TaAl3", "note": "In r²SCAN the path becomes unstable at about 13.4% strain and 24.7 GPa, which is 95% of its highest stress, by a soft phonon at q = (0.5, -0.5, 0). Beyond that the crystal would leave this path. It may fail there, or turn into a less symmetric form that carries more, which wasn't followed.", "r2SCAN": 18.0, "PBEsol": 18.0, "RPBE": 18.0}], "agreement": {"margin": 2.0, "all methods": {"on_each_member's_sign": {"agree": 2, "disagree": 0}, "on_each_pair's_order": {"agree": 0, "disagree": 0, "too_close_to_tell": 1}}, "PBEsol against r2SCAN": {"on_each_member's_sign": {"agree": 2, "disagree": 0}, "on_each_pair's_order": {"agree": 0, "disagree": 0, "too_close_to_tell": 1}, "mean_difference": 0.0, "mean_absolute_difference_as_percent_of_the_mean_size": 0.0, "mean_absolute_difference_in_changes_between_members_as_percent_of_their_mean_size": null}, "RPBE against r2SCAN": {"on_each_member's_sign": {"agree": 2, "disagree": 0}, "on_each_pair's_order": {"agree": 0, "disagree": 0, "too_close_to_tell": 1}, "mean_difference": 0.0, "mean_absolute_difference_as_percent_of_the_mean_size": 0.0, "mean_absolute_difference_in_changes_between_members_as_percent_of_their_mean_size": null}}}]}